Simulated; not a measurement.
{"material": "P6/mmm LaGa₂(10-12) on P2₁/c NdSe₂(100)", "family": "metals on semiconductors and insulators", "design": {"substrate": "NdSe2", "film": "LaGa2", "fit": 1}, "method": "One abrupt interface between two stoichiometric slabs in vacuum, at 0 K, with the film strained to the substrate. Indices are on the axes of each space group's standard setting. Each crystal was relaxed beforehand in r²SCAN+rVV10 in VASP. The learned potential PET-MAD ranked its faces and endings, and with D3 chose the arrangement, and but for magnetic metals and some other magnets set the film's thinning and inner displacements and each slab's far face, which DFT holds as they are. r²SCAN+rVV10 in our DFT code (PAW, 480 eV, dipole correction) relaxed up to 6 Å on each side of the interface, and the same atoms of each slab alone, for up to three pairs of endings. The values are those of the pair with the highest work of separation less the cost of its two cuts, which is the potential's less what the bare slabs gain in DFT. Band edges are those of the unstrained bulk crystals in HSE06, plus any spin–orbit shift from r²SCAN in VASP, lined up by the atoms' potentials in each slab's middle, and followed to the interface along any field there.", "check_against_measurements": {"summary": "The barriers were compared with published measurements on 249 pairs, whatever face was measured and with a pair's two barriers related by its measured gap, and were 0.45 eV off for electrons and 0.53 for holes (root mean square), with the largest misses on wide gaps. Their differences between two substrates under one metal beat predicting none, though for electrons only narrowly without the gaps of over 5 eV, but those between two metals on one substrate didn't: they were 0.44 eV off against 0.38, though 70% of those measured at 0.2 eV or more had the right sign. The works were compared with those of 62 pairs, mostly from liquid drops on ceramics or glass and then raised by 28% (the median by which the solid metals' calculated surface energies exceed their liquids' measured surface tensions), and were 0.76 J/m² too high on average, most of all on nitrides, SiC and diamond, and their differences were worse than predicting none (1.04 against 0.54 J/m²). The dipole is unchecked. Where two metals' barriers were calculated to differ by 0.65 eV or more, the measured difference was typically a third of that, so a ranking of metals is the calculation's, and may not hold in real contacts. The 25 electron barriers that were calculated at 0.6 eV or less, with 1.5 eV or more for holes, were 0.5 eV too low on average. About a fifth of the library was added after this comparison: most of its magnets, ordered alloys and semimetals, every crystal of over 24 atoms, and those with Pr, Nd or a noble gas. Eleven electron barriers with those metals, seven of them Cr's, were then 0.77 eV off, or 0.43 without Cr on BN, which was 2.2 eV too low. Three more were stopped unfinished.", "properties": {"electron barrier": {"bar": "missed, with an error in a change of substrate of 0.63 eV, against a bar of 0.40 and 1.31 for predicting no change", "least_change_taken_as_resolved": "0.65 eV"}, "hole barrier": {"bar": "missed, with an error in a change of substrate of 0.80 eV, against a bar of 0.40 and 1.71 for predicting no change", "least_change_taken_as_resolved": "0.8 eV"}}, "failed": {"a barrier's change between two metals on one substrate": "an error of 0.44 eV, against a bar of 0.40 and 0.38 for predicting no change", "work of separation": "an error in a change of 1.04 J/m², against a bar of 0.45 and 0.54 for predicting no change"}}, "known_limit": "Against measurements of liquid metals on crystals with a gap, this method's works of separation did worse than predicting no change. They are those of ideal, clean faces, and can be many times the measured ones, above all on diamond, SiC and nitrides.", "warnings": ["The 4f electrons of Nd are held in the core, as for a trivalent atom, by pslibrary's PAW files with an added f projector that was set by agreement with VASP.", "In real NdSe₂, 4f levels can lie inside this gap, which may then be narrower, and neither code has them.", "Nothing tests how far the two crystals would react in time, or whether this interface could be grown. Other faces, endings or oxygen contents can give very different values."], "caution": "Some of these results are doubtful; see the notes after them.", "substrate": {"formula": "NdSe2", "space_group": "P2_1/c", "lattice_lengths_A": [8.487, 4.184, 8.402], "face": "(100)", "cells_in_the_ending": 1, "outer_planes_before_relaxing": "Se₂, Nd₂ at 0.8 Å", "on_the_relaxed_bare_face": "each element's outermost atom lies at a depth of 0.0 Å for Se and 0.9 Å for Nd", "hse06_gap_eV": 0.44, "r2scan_rvv10_gap_without_spin_orbit_coupling_eV": 0.17, "spin_orbit_coupling_included": true, "bare_ionisation_energy_eV": 5.45, "bare_electron_affinity_eV": 5.0}, "film": {"formula": "LaGa2", "space_group": "P6/mmm", "lattice_lengths_A": [4.283, 4.283, 4.457], "face": "(10-12)", "cells_in_the_ending": 1, "outer_planes_before_relaxing": "La, Ga at 0.6 Å, Ga at 1.3 Å, La at 1.9 Å", "on_the_relaxed_bare_face": "each element's outermost atom lies at a depth of 0.0 Å for La and 0.5 Å for Ga", "note": "The lattice lengths are the unstrained crystal's, and the bare levels the strained film's.", "bare_work_function_eV": 2.68}, "fit": "1 cell of LaGa₂(10-12) on 1 of NdSe₂(100), with [1-210] along [010], in 35.2 Å² and 57 atoms; the film is strained by −2.3% and −2.9% in the plane and +2.2% along its normal", "values": {"electron_barrier_eV": -0.08, "hole_barrier_eV": 0.52, "work_of_separation_J_per_m2": 1.22, "shortest_distance_across_A": 3.18, "interface_dipole_eV": -2.24}, "standard_errors": {"electron_barrier_eV": 0.2, "hole_barrier_eV": 0.2, "interface_dipole_eV": 0.2}, "definitions": {"electron_barrier_eV": "The substrate's conduction edge less the Fermi level.", "hole_barrier_eV": "The Fermi level less the substrate's valence edge.", "work_of_separation_J_per_m2": "The energy to part the interface into two relaxed slabs, with the film still strained.", "shortest_distance_across_A": "The shortest distance between an atom of the substrate and one of the film.", "interface_dipole_eV": "How far joining raises the film's levels against the substrate's, from where a common vacuum level puts them.", "standard_errors": "Rough allowances for tied endings, a field in a slab, charge in r²SCAN's bands or a semimetal's gap on the k-mesh. They aren't statistical, and leave out the method's own error."}, "search": ["the learned potential PET-MAD, with D3's dispersion, relaxed 32 placings of 2 pairs of endings, and has a work of separation of 1.28 J/m² for this one", "NdSe₂ ends, before relaxing and in one cell of its face, in Se₂, Nd₂ at 0.8 Å", "LaGa₂ ends, before relaxing and in one cell of its face, in La, Ga at 0.6 Å, Ga at 1.3 Å, La at 1.9 Å", "the potential has no spin, and was given La in place of Nd"], "other_endings": ["in the same DFT with LaGa₂ ending in Ga, Ga at 0.6 Å, La at 1.3 Å, Ga at 1.9 Å, which ranks 0.10 J/m² behind: electron barrier −0.21 eV, hole barrier 0.66 eV, dipole −0.58 eV and work of separation 1.10 J/m², with a bare work function of 4.21 eV for LaGa₂ and Ga–Se nearest across (its joined cell's furthest atom, of Ga, moved 0.85 Å; less sure, for charge in r²SCAN's own bands and a negative barrier)"], "bonding": "shortest distance across 3.18 Å (Ga–Nd, the film's atom first); contacts within 1.17 times their covalent radii and 0.7 Å of both atoms' shortest: Ga–Nd 2.8 per nm² at 3.18 Å, La–Se 14.2 per nm² at 3.19–3.54 Å, La–Nd 2.8 per nm² at 3.48 Å", "structure": {"cell_A": [[4.184, 0.0, 0.0], [0.0, 8.402, 0.0], [0.0, 0.0, 51.2]], "symbols": "Se Se Nd Nd Se Se Se Se Nd Nd Se Se Se Se Nd Nd Se Se Se Se Nd Nd Se Se Se Se Nd Nd Se Se Se Se Nd Nd Se Se Ga Ga La Ga Ga La Ga Ga La Ga Ga La Ga Ga La Ga Ga La Ga Ga La", "substrate_atoms": 36, "positions_from_the_learned_potential_A": [[1.09, 7.31, 6.73], [1.0, 3.11, 6.73], [3.27, 5.23, 7.61], [3.01, 1.03, 7.6], [1.33, 5.15, 9.94], [0.76, 0.95, 9.94], [2.86, 3.17, 9.97], [3.42, 7.38, 9.97], [0.92, 3.1, 12.34], [1.17, 7.3, 12.34], [3.11, 1.01, 13.13], [3.17, 5.22, 13.13], [1.07, 7.32, 15.37], [1.02, 3.12, 15.37], [3.26, 5.23, 16.16], [3.02, 1.03, 16.16], [1.34, 5.16, 18.48], [0.76, 0.96, 18.48], [2.85, 3.19, 18.51], [3.43, 7.39, 18.51], [0.92, 3.11, 20.83], [1.17, 7.32, 20.83], [3.11, 1.03, 21.62], [3.17, 5.23, 21.62], [1.07, 7.33, 23.86], [1.02, 3.13, 23.86], [3.26, 5.25, 24.65], [3.02, 1.05, 24.65], [1.07, 4.93, 27.12], [1.0, 1.35, 27.1], [2.78, 3.14, 27.25], [3.41, 7.35, 26.84], [0.95, 3.16, 29.74], [1.28, 7.34, 28.83], [3.19, 0.85, 30.3], [3.19, 5.49, 30.68], [3.16, 7.56, 44.47], [1.07, 0.31, 43.91], [1.07, 5.62, 43.69], [1.07, 2.53, 42.84], [3.16, 3.61, 42.21], [3.16, 0.57, 41.59], [3.16, 5.87, 41.3], [1.06, 6.78, 40.41], [1.07, 3.7, 39.72], [1.07, 0.48, 39.14], [3.16, 1.51, 38.48], [3.16, 6.74, 37.83], [3.16, 3.63, 37.23], [1.06, 4.56, 36.38], [1.07, 1.44, 36.03], [1.06, 6.75, 35.36], [3.16, 7.72, 34.57], [3.16, 4.66, 33.77], [3.16, 1.57, 33.64], [1.06, 2.66, 33.04], [1.06, 7.9, 32.27]], "relaxed_positions_A": [[1.09, 7.31, 6.73], [1.0, 3.11, 6.73], [3.27, 5.23, 7.61], [3.01, 1.03, 7.6], [1.33, 5.15, 9.94], [0.76, 0.95, 9.94], [2.86, 3.17, 9.97], [3.42, 7.38, 9.97], [0.92, 3.1, 12.34], [1.17, 7.3, 12.34], [3.11, 1.01, 13.13], [3.17, 5.22, 13.13], [1.07, 7.32, 15.37], [1.02, 3.12, 15.37], [3.26, 5.23, 16.16], [3.02, 1.03, 16.16], [1.34, 5.16, 18.48], [0.76, 0.96, 18.48], [2.85, 3.19, 18.51], [3.43, 7.39, 18.51], [0.92, 3.11, 20.83], [1.17, 7.32, 20.83], [3.11, 1.03, 21.62], [3.17, 5.23, 21.62], [1.07, 7.33, 23.86], [1.02, 3.13, 23.86], [3.26, 5.25, 24.65], [3.02, 1.05, 24.65], [1.17, 4.91, 27.08], [0.93, 1.4, 27.03], [3.15, 3.19, 27.13], [3.15, 7.32, 26.72], [1.06, 3.18, 29.58], [1.05, 7.36, 28.65], [3.13, 0.83, 30.09], [3.17, 5.56, 30.48], [3.14, 7.69, 44.36], [1.05, 0.44, 43.8], [1.05, 5.75, 43.58], [1.05, 2.66, 42.73], [3.14, 3.74, 42.1], [3.15, 0.7, 41.48], [3.14, 6.0, 41.19], [1.05, 6.91, 40.3], [1.06, 3.83, 39.61], [1.05, 0.61, 39.03], [3.14, 1.64, 38.37], [3.14, 6.87, 37.72], [3.14, 3.68, 37.01], [1.05, 4.7, 36.37], [1.05, 1.51, 35.85], [1.05, 6.74, 35.1], [3.14, 7.84, 34.51], [3.15, 4.7, 33.57], [3.14, 1.62, 33.48], [1.05, 2.67, 32.72], [1.05, 7.89, 32.08]], "largest_force_eV_per_A": 0.044}, "notes_on_the_results": {"warnings": ["The Fermi level has reached r²SCAN's own conduction band, whose carriers hold it back, so the barriers are less sure. The edges are read just behind the relaxed atoms.", "A negative barrier's size isn't reliable, since the edges were corrected after the charge had settled, and the k-mesh misses the band's extremum. It means that there is little or no barrier, and that the other is about the gap."]}, "run_times": ["structure search with the learned potential PET-MAD and D3 (57 atoms): 105 s on 16 vCPUs (AMD EPYC).", "r²SCAN+rVV10 potentials and edges of a bulk crystal in our DFT code (12 atoms): 17 s on 16 vCPUs (AMD EPYC).", "HSE06 band edges of a bulk crystal in our DFT code (12 atoms): 132 s on 16 vCPUs (Intel Xeon).", "r²SCAN+rVV10 relaxation of a slab in our DFT code, 5 runs (21 to 57 atoms): 77 to 471 s each on 16 vCPUs (Intel Xeon).", "r²SCAN+rVV10 single point of a slab in our DFT code, 5 runs (21 to 57 atoms): 37 to 175 s each on 16 vCPUs (AMD EPYC, Intel Xeon)."]}